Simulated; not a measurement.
{"formula": "Ra3Sc2O5F2", "space_group": "I4/mmm", "property": "band gap", "method": {"name": "HSE06, without phonons or spin–orbit coupling, but for the values that name the coupling", "program": "dft", "known_error": "In our tests on crystals other than halides to which it gave 4 to 6 eV, HSE06 missed 14 measured band gaps by 0.4 eV on average, nearly always too narrow, and 28 edges of absorption by as much, either way."}, "notes": ["The change that spin–orbit coupling makes to the gap is from HSE06 made self-consistent with it.", "Coordinates of k are in the reciprocal axes of the conventional cell.", "The remaining notes are on the crystal's structure and ground state.", "Nearly all the compounds of Ra from which the hull is built are copies of like elements' compounds, so a missing competing phase is likelier than usual."], "values": {"band_gap_eV": 4.84, "gap_type": "indirect", "valence_top_at": "zone-boundary point k = (0.5, 0.5, 0)", "conduction_bottom_at": "Γ", "least_direct_gap_eV": 5.07, "least_direct_gap_at": "Γ", "band_gap_with_spin_orbit_eV": 4.84, "least_direct_gap_with_spin_orbit_eV": 5.01}, "structure": {"cell": {"a": 4.199, "c": 22.767}, "sites": [["Ra", "2a", 0, 0, 0], ["Ra", "4e", 0, 0, 0.1754], ["Sc", "4e", 0, 0, 0.4116], ["O", "2b", 0, 0, 0.5], ["O", "8g", 0, 0.5, 0.0995], ["F", "4e", 0, 0, 0.3037]], "relaxed_in": "r²SCAN", "starting_structure": "a guess, made by putting other elements into another crystal's structure, with its cell estimated from like compounds, by learned potentials and a fit to DFT's volumes"}, "ground_state": {"method": "r²SCAN", "program": "dft", "energy_above_hull_meV_per_atom": 0, "band_gap_eV": 3.99, "band_gap_with_spin_orbit_eV": 4.0, "magnetic_order": "none"}, "run_times": {"this_property": ["HSE06 single point with band energies, 2 runs (12 atoms, 25 k-points): 11 s (bands at 1 k-point) and 13 s (bands at 3 k-points) on 16 vCPUs (Intel Xeon).", "HSE06+SOC single point with band energies (12 atoms, 25 k-points, bands at 1 k-point): 5.0 min on 32 vCPUs (Intel Xeon).", "Together these used 2.8 vCPU-hours."]}}